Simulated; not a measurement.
{"property": "segregation of a dopant, solute or vacancy to a planar fault", "host": "MoSi2", "host_structure": "C11b", "fault": "stacking fault on (1 1 0), with a shift of 1/4[1 -1 1]", "guest": "W on a site of Mo", "series": ["Guests on sites of Mo at the stacking fault on (1 1 0), with a shift of 1/4[1 -1 1] in C11b MoSi2"], "definition": "A segregation energy is that of the cell with the guest at a site, less that with it at the reference, 12.4 Å from the fault's middle. A negative one means that the fault binds the guest.", "method": "r²SCAN, with plane waves and PAW, in a fixed periodic cell of 132 sites, in which the faults lie 25 Å apart and the guest 9.0 Å from its images. The learned potential PET-MAD, which knows no charge, relaxed 15 starts, with the guest or its neighbours pushed off each site. r²SCAN relaxed every atom, from each ideal site, keeping each start's symmetry. The plane waves faded out smoothly about a cutoff of 450 eV, with Gaussian smearing of 0.2 eV, and energies are taken to zero width. It was relaxed on 3×3×1 k-points, and its energy is on 8×8×2. The DFT code's search for lower electronic states ran on each final structure, on the coarser mesh, and included magnetic ones. PBEsol and RPBE repeated the main sites as single points on r²SCAN's structures, at 330 and 330 eV. The structures were scaled by 0.998 for PBEsol and 1.010 for RPBE, which brings the pure host to that functional's own volume. There is no spin–orbit coupling, and no vibration or temperature. Neighbours are listed out to 3.14 Å, or to 1.22 times the nearest one's distance if that is more.", "known_errors": "These segregation energies haven't been checked against measurements. Wider or longer cells, or denser k-meshes, moved the energies of ten substitutional solutes in nonmagnetic elemental metals by 0.005 eV (5%) on average, and at most by 0.02. Larger cells weren't tried in compounds. A search with three times the starts and no symmetry changed one of 13 cases drawn at random, none of them an interstitial, by over 0.01 eV. That was Ni in TiN, by 0.06, which can leave its site in several directions. A metal's expansion is an estimate, corrected by the finer mesh's stress and a guessed stiffness, and can differ by 0.05 Å from its relaxed structure's.", "segregation_energy_on_the_site_nearest_the_fault's_middle_eV": {"r2SCAN": 0.065, "PBEsol": 0.064, "RPBE": 0.066}, "agreement": "The methods agree on the sign. They span 0.002, or 3% of their mean size.", "lowest_site_near_the_fault": {"height_ang": -5.61, "segregation_energy_eV": {"r2SCAN": 0.001, "PBEsol": 0.001, "RPBE": 0.001}}, "sites": [{"height_ang": -1.1, "segregation_energy_eV": {"r2SCAN": 0.065, "PBEsol": 0.064, "RPBE": 0.066}, "r2SCAN": {"without_the_guest": {"neighbours_ang": "2 Si at 2.573, 4 Si at 2.595, 2 Si at 2.606, 2 Si at 2.630", "bader_charge_e": 0.14}, "neighbours_ang": "2 Si at 2.580, 4 Si at 2.597, 2 Si at 2.609, 2 Si at 2.630", "move_off_the_site_ang": 0.0, "bader_charge_e": 0.05, "segregation_on_the_coarser_mesh_eV": 0.067}}, {"height_ang": -3.35, "segregation_energy_eV": {"r2SCAN": 0.035, "PBEsol": 0.031, "RPBE": 0.032}, "r2SCAN": {"without_the_guest": {"neighbours_ang": "2 Si at 2.596, 2 Si at 2.601, 2 Si at 2.607, 2 Si at 2.612, 2 Si at 2.623", "bader_charge_e": 0.16}, "neighbours_ang": "4 Si at 2.603, 2 Si at 2.609, 2 Si at 2.614, 2 Si at 2.623", "move_off_the_site_ang": 0.0, "bader_charge_e": 0.08, "segregation_on_the_coarser_mesh_eV": 0.036}}, {"height_ang": -5.61, "segregation_energy_eV": {"r2SCAN": 0.001, "PBEsol": 0.001, "RPBE": 0.001}, "r2SCAN": {"without_the_guest": {"neighbours_ang": "2 Si at 2.597, 4 Si at 2.603, 2 Si at 2.609, 2 Si at 2.624", "bader_charge_e": 0.16}, "neighbours_ang": "6 Si at 2.605, 2 Si at 2.611, 2 Si at 2.624", "move_off_the_site_ang": 0.0, "bader_charge_e": 0.07, "segregation_on_the_coarser_mesh_eV": 0.001}}, {"height_ang": -10.15, "segregation_energy_eV": {"r2SCAN": 0.0}, "r2SCAN": {"without_the_guest": {"neighbours_ang": "8 Si at 2.604, 2 Si at 2.622", "bader_charge_e": 0.16}, "neighbours_ang": "8 Si at 2.607, 2 Si at 2.621", "move_off_the_site_ang": 0.0, "bader_charge_e": 0.07, "segregation_on_the_coarser_mesh_eV": 0.0}}, {"height_ang": -12.41, "role": "the reference", "stands_at_eV": 0.0, "r2SCAN": {"without_the_guest": {"neighbours_ang": "8 Si at 2.604, 2 Si at 2.622", "bader_charge_e": 0.16}, "neighbours_ang": "8 Si at 2.607, 2 Si at 2.622", "move_off_the_site_ang": 0.0, "bader_charge_e": 0.07}}], "relaxation_volume_at_the_reference_from_the_cell's_pressure_r2SCAN_ang3": 0.1, "clean_fault_r2SCAN": {"energy_mJ_per_m2": 323, "expansion_along_the_normal_ang": -0.08, "volume_for_each_site_ang3": 13.32}, "perfect_crystal_r2SCAN": {"space_group": "I4/mmm (139)", "unstrained_cell_to_which_the_indices_refer": {"a_ang": 3.202, "b_ang": 3.202, "c_ang": 7.818, "alpha": 90.0, "beta": 90.0, "gamma": 90.0}, "bulk_modulus_at_fixed_shape_and_sites_GPa": 222}, "structures_r2SCAN": {"about": "The atoms are those nearest the guest, in Å from it, with z along the fault's normal.", "cell_ang": [[9.035, 0.0, 0.0], [4.496, 7.837, 0.0], [-2.259, 0.0, 24.824]], "at_a_height_of_-1.1_ang": ["W 0.000 0.000 0.000", "Si 0.021 -1.316 2.218", "Si -0.023 1.317 2.218", "Si 1.113 0.648 -2.255", "Si -2.241 -1.312 -0.002", "Si 2.241 1.312 -0.003", "Si -1.114 -0.649 -2.256", "Si 0.009 2.608 0.002", "Si -0.009 -2.609 0.001", "Si 2.280 -1.312 0.000", "Si -2.280 1.312 0.000", "Mo 2.258 -0.001 2.215", "Mo -2.260 0.001 2.215", "Mo -1.135 1.958 -2.242", "Mo 1.134 -1.959 -2.242", "Si 2.250 -2.607 2.216", "Si -2.252 2.608 2.217", "Si 2.268 2.606 2.216", "Si -2.270 -2.606 2.216", "Si 1.136 3.271 -2.252", "Si -1.136 -3.271 -2.252", "Si -3.407 0.648 -2.253", "Si 3.406 -0.649 -2.253", "Mo 3.383 1.960 -2.243", "Mo -3.384 -1.961 -2.243", "Mo 0.000 0.000 -4.509", "Mo 2.248 3.918 0.001", "Mo -4.518 0.000 0.001", "Mo -2.269 3.918 0.001", "Si 1.146 -0.647 4.467"], "at_the_reference": ["W 0.000 0.000 0.000", "Si -0.021 2.607 0.000", "Si -2.251 1.315 0.000", "Si -1.115 -0.646 2.267", "Si -1.115 -0.646 -2.267", "Si 1.115 0.646 2.267", "Si 1.115 0.646 -2.267", "Si 2.251 -1.315 0.000", "Si 0.021 -2.607 0.000", "Si -2.269 -1.314 0.000", "Si 2.269 1.314 0.000", "Mo -1.135 1.960 2.265", "Mo -1.135 1.960 -2.265", "Mo 1.135 -1.960 2.265", "Mo 1.135 -1.960 -2.265", "Si 1.133 3.274 2.264", "Si -1.133 -3.274 -2.264", "Si -3.404 0.646 2.264", "Si -3.404 0.646 -2.264", "Si 1.133 3.274 -2.264", "Si -1.133 -3.274 2.264", "Si 3.404 -0.646 2.264", "Si 3.404 -0.646 -2.264", "Mo 2.248 3.918 0.000", "Mo 4.517 0.000 0.000", "Mo -3.383 -1.959 2.265", "Mo -3.383 -1.959 -2.265", "Mo 3.383 1.959 2.265", "Mo 3.383 1.959 -2.265", "Mo 0.000 0.000 -4.529"]}, "run_times": ["r²SCAN relaxation of the perfect crystal, in the DFT code (3 atoms): 56 s on 8 vCPUs (AMD EPYC).", "a search of a boundary's structures on the learned potential PET-MAD (33 atoms): 34 s on 16 vCPUs (Intel Xeon).", "r²SCAN relaxation of a fault, with single points of it and of the perfect crystal, in the DFT code (33 atoms): 749 s on 16 vCPUs (AMD EPYC).", "a search of a guest's sites and forms on the learned potential PET-MAD (132 atoms): 79 s on 16 vCPUs (AMD EPYC).", "r²SCAN runs of the wide cell without a guest, in the DFT code, 2 runs (132 atoms): 239 to 306 s each on 16 vCPUs (AMD EPYC, Intel Xeon).", "r²SCAN relaxation and single point of a guest at one site, in the DFT code, 5 runs (132 atoms): 686 to 1,402 s each on 16 vCPUs (AMD EPYC, Intel Xeon, Intel Xeon 6975P-C).", "PBEsol search for the perfect crystal's volume, in the DFT code (3 atoms): 12 s on 8 vCPUs (AMD EPYC).", "PBEsol single points on r²SCAN's structures, in the DFT code, 4 runs (132 atoms): 255 to 1,157 s each on 16 vCPUs (Intel Xeon, Intel Xeon 6975P-C).", "RPBE search for the perfect crystal's volume, in the DFT code (3 atoms): 15 s on 8 vCPUs (AMD EPYC).", "RPBE single points on r²SCAN's structures, in the DFT code, 4 runs (132 atoms): 256 to 602 s each on 16 vCPUs (AMD EPYC, Intel Xeon, Intel Xeon 6975P-C)."]}